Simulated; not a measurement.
{"property": "capture of carriers at a defect's level", "host": "silicon", "formula": "Si", "space_group": "Fd-3m", "defect": "an interstitial H next to an interstitial O", "symbol": "H_i–O_i", "level": "(0/-1)", "method": "Every value is calculated by DFT, and not measured, in a plane-wave PAW program. The cell has 216 sites, on r²SCAN's lattice. Each charge's start came from a search of many sites, shapes and spins in r²SCAN and HSE06, on an earlier build. HSE06 relaxed those starts. To find two states that a downhill path joins, one charge's structure is then given the other charge and relaxed. There is no spin–orbit coupling, dispersion term, vibrational entropy or narrowing of the gap by vibrations.", "no_result_in_HSE06": "When the lowest H_i–O_i(0) was given an electron, it relaxed to a state 0.86 eV above the lowest H_i–O_i(-1). When the lowest H_i–O_i(-1) was given a hole, a carrier stayed spread over the cell as it relaxed. No two localised states with their level in the gap were obtained. So it has no curves, which doesn't show that the real defect lacks this level.", "run_times": ["HSE06 relaxation and search for lower electronic states in the DFT code, 4 runs (218 atoms): 52 to 151 s each on one H200."]}